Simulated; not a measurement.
{"formula": "PtSe2Br2", "space_group": "C2/m", "property": "effective masses", "method": {"name": "r²SCAN+rVV10 without spin–orbit coupling or phonons, as the bare bands' conductivity masses, averaged over each edge's carriers at 300 K", "program": "The DFT code and BoltzTraP2 26.3.1", "known_error": "In our tests against HSE06 with spin–orbit coupling, r²SCAN's mean masses were 8% off for the electrons of 12 semiconductors and 13% off for the holes of nine, which were mostly too light."}, "notes": ["The layers lie in the bc plane.", "A carrier's mass is the harmonic mean over directions.", "The distance to the next band is the least at one k-point, among the states within 0.1 eV of the edge.", "Coordinates of k are in the reciprocal axes of the conventional cell."], "caution": "The crystal's structure or ground state is in some doubt; see the notes after the results.", "structure": {"cell": {"a": 14.173, "b": 3.78, "c": 4.665, "beta": 98.9}, "sites": [["Pt", "2a", 0, 0, 0], ["Se", "4i", 0.4417, 0, 0.2846], ["Br", "4i", 0.1666, 0, 0.2578]], "relaxed_in": "r²SCAN+rVV10", "starting_structure": "a guess, made by putting other elements into another crystal's structure, and relaxing or resizing it with learned potentials"}, "values": {"electron_mass_mₑ": 1.3, "electron_masses_by_direction_mₑ": {"at 4° from c": 0.76, "at 4° from the normal to the bc plane": 1.8, "along b": 2.5}, "electron_mass_within_layers_mₑ": 1.2, "electron_density_of_states_mass_mₑ": 5.9, "effective_density_of_conduction_states_at_300_K_per_cm3": 3.6e+20, "conduction_bottom_at": "near k = (0, 0.41, 0)", "distance_to_the_next_conduction_band_eV": 0.16, "hole_mass_mₑ": 0.73, "hole_masses_by_direction_mₑ": {"along b": 0.37, "at 3° from c": 0.8, "at 3° from the normal to the bc plane": 7.1}, "hole_mass_within_layers_mₑ": 0.5, "hole_density_of_states_mass_mₑ": 1.4, "effective_density_of_valence_states_at_300_K_per_cm3": 4.4e+19, "valence_top_at": "zone-boundary point k = (1, 0, −0.5)", "distance_to_the_next_valence_band_eV": 0.17}, "ground_state": {"method": "r²SCAN+rVV10", "program": "dft", "energy_above_hull_meV_per_atom": 0, "magnetic_order": "none"}, "notes_on_the_results": {"notes": ["The remaining notes are on the crystal's structure and ground state.", "In our tests on compounds of Rh, Ir, Pd, Pt or Au with oxygen or a halogen, so narrow a gap in r²SCAN+rVV10 was typically 45 to 65% narrower than HSE06's, which may itself be too wide."]}, "run_times": {"this_property": ["r²SCAN+rVV10 single point with band energies, 2 runs (5 atoms, 196 k-points): 14 s (bands at 1 k-point) and 15 s (bands at 128 k-points) on 4 vCPUs (Intel Xeon).", "r²SCAN+rVV10 single point with band energies, 4 runs (5 atoms, 196 k-points): from 6 s (bands at 302 k-points) to 11 s (bands at 320 k-points) on 16 vCPUs, summing to 35 s.", "BoltzTraP2, band interpolation and Boltzmann transport (5 atoms, 4 bands, 654 irreducible k-points): 7 s on 4 vCPUs (AMD EPYC).", "Together these used 12 vCPU-minutes."]}}